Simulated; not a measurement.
{"formula": "BaCu4Se3", "space_group": "Cmcm", "property": "effective masses", "method": {"name": "r²SCAN without spin–orbit coupling or phonons, as the bare bands' conductivity masses, averaged over each edge's carriers at 300 K", "program": "The DFT code and BoltzTraP2 26.3.1", "known_error": "Our tests don't cover masses that fail their checks, or that are from a gap under 0.1 eV."}, "notes": ["Carrier masses, by BoltzTraP2 on the DFT code's bands in r²SCAN without spin–orbit coupling, whose gap is 0.09 eV. They are averaged over the carriers in all of a band edge's valleys at 300 K, with one relaxation time. Below, k is in the reciprocal axes of the conventional cell. The figures in these notes are only a guide, and aren't given as values.", "The remaining notes are on the crystal's structure and ground state.", "r²SCAN puts Cu's and Ag's filled d levels too high, so such a compound's gap is typically 0.6 to 1.1 eV too narrow, and can close."], "caution": "Some of these results are doubtful; see the notes after them.", "structure": {"cell": {"a": 4.099, "b": 15.113, "c": 10.338}, "sites": [["Ba", "4c", 0, 0.2416, 0.25], ["Cu", "8f", 0, 0.0008, 0.1237], ["Cu", "8f", 0, 0.4162, 0.5114], ["Se", "4c", 0, 0.5586, 0.25], ["Se", "8f", 0, 0.1515, 0.5525]], "relaxed_in": "r²SCAN", "starting_structure": "a guess, made by putting other elements into another crystal's structure, and relaxing or resizing it with learned potentials"}, "values": {"electron_mass_mₑ": null, "hole_mass_mₑ": null}, "ground_state": {"method": "r²SCAN", "program": "dft", "energy_above_hull_meV_per_atom": 9, "magnetic_order": "none"}, "notes_on_the_results": {"notes": ["Electrons, whose edge lies at the zone-boundary point k = (0, 1, 0): 0.19 mₑ along c, 0.44 along a and 0.56 along b, with a harmonic mean of 0.32. Their density-of-states mass, with all bands and valleys, is 0.33 mₑ. At the edge's own wavevector, the next band lies 1.03 eV higher. Among the states within 0.1 eV of the edge, that vertical distance falls to about 0.98 eV.", "Holes, whose edge lies at Γ: 0.17 mₑ along a, 1.55 along b and 1.64 along c, with a harmonic mean of 0.41. Their density-of-states mass, with all bands and valleys, is 0.70 mₑ. At the edge's own wavevector, the next band lies 0.38 eV lower. Among the states within 0.1 eV of the edge, that vertical distance falls to about 0.29 eV.", "With a gap under 0.1 eV the masses are unsure, since a slight error in the levels could close it, or change a light mass greatly."]}, "run_times": {"this_property": ["r²SCAN single point with band energies, 6 runs (16 atoms, 144 k-points): from 22 s (bands at 320 k-points) to 52 s (bands at 241 k-points) on 16 vCPUs, summing to 3.6 min.", "BoltzTraP2, band interpolation and Boltzmann transport (16 atoms, 5 bands, 591 irreducible k-points): 12 s on 4 vCPUs (AMD EPYC).", "Together these used 58 vCPU-minutes."]}}